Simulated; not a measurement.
{"material": "I4/mmm TiAl₃(001) on Pnma ThS₂(100)", "family": "metals on semiconductors and insulators", "design": {"substrate": "ThS2", "film": "TiAl3", "fit": 1}, "method": "One abrupt interface between two stoichiometric slabs in vacuum, at 0 K, with the film strained to the substrate. Indices are on the axes of each space group's standard setting. Each crystal was relaxed beforehand in r²SCAN+rVV10 in VASP. The learned potential PET-MAD ranked its faces and endings, and with D3 chose the arrangement, and but for magnetic metals and some other magnets set the film's thinning and inner displacements and each slab's far face, which DFT holds as they are. r²SCAN+rVV10 in our DFT code (PAW, 480 eV, dipole correction) relaxed up to 6 Å on each side of the interface, and the same atoms of each slab alone, for up to three pairs of endings. The values are those of the pair with the highest work of separation less the cost of its two cuts, which is the potential's less what the bare slabs gain in DFT. Band edges are those of the unstrained bulk crystals in HSE06, plus any spin–orbit shift from r²SCAN in VASP, lined up by the atoms' potentials in each slab's middle, and followed to the interface along any field there.", "check_against_measurements": {"summary": "The barriers were compared with published measurements on 249 pairs, whatever face was measured and with a pair's two barriers related by its measured gap, and were 0.45 eV off for electrons and 0.53 for holes (root mean square), with the largest misses on wide gaps. Their differences between two substrates under one metal beat predicting none, though for electrons only narrowly without the gaps of over 5 eV, but those between two metals on one substrate didn't: they were 0.44 eV off against 0.38, though 70% of those measured at 0.2 eV or more had the right sign. The works were compared with those of 62 pairs, mostly from liquid drops on ceramics or glass and then raised by 28% (the median by which the solid metals' calculated surface energies exceed their liquids' measured surface tensions), and were 0.76 J/m² too high on average, most of all on nitrides, SiC and diamond, and their differences were worse than predicting none (1.04 against 0.54 J/m²). The dipole is unchecked. Where two metals' barriers were calculated to differ by 0.65 eV or more, the measured difference was typically a third of that, so a ranking of metals is the calculation's, and may not hold in real contacts. The 25 electron barriers that were calculated at 0.6 eV or less, with 1.5 eV or more for holes, were 0.5 eV too low on average. About a fifth of the library was added after this comparison: most of its magnets, ordered alloys and semimetals, every crystal of over 24 atoms, and those with Pr, Nd or a noble gas. Eleven electron barriers with those metals, seven of them Cr's, were then 0.77 eV off, or 0.43 without Cr on BN, which was 2.2 eV too low. Three more were stopped unfinished.", "properties": {"electron barrier": {"bar": "missed, with an error in a change of substrate of 0.63 eV, against a bar of 0.40 and 1.31 for predicting no change", "least_change_taken_as_resolved": "0.65 eV"}, "hole barrier": {"bar": "missed, with an error in a change of substrate of 0.80 eV, against a bar of 0.40 and 1.71 for predicting no change", "least_change_taken_as_resolved": "0.8 eV"}}, "failed": {"a barrier's change between two metals on one substrate": "an error of 0.44 eV, against a bar of 0.40 and 0.38 for predicting no change", "work of separation": "an error in a change of 1.04 J/m², against a bar of 0.45 and 0.54 for predicting no change"}}, "known_limit": "Against measurements of liquid metals on crystals with a gap, this method's works of separation did worse than predicting no change. They are those of ideal, clean faces, and can be many times the measured ones, above all on diamond, SiC and nitrides.", "warnings": ["Nothing tests how far the two crystals would react in time, or whether this interface could be grown. Other faces, endings or oxygen contents can give very different values."], "caution": "Some of these results are doubtful; see the notes after them.", "substrate": {"formula": "ThS2", "space_group": "Pnma", "lattice_lengths_A": [7.269, 4.285, 8.624], "face": "(100)", "cells_in_the_ending": 1, "outer_planes_before_relaxing": "S, S at 1.2 Å, Th₂ at 2.0 Å, S at 2.8 Å", "on_the_relaxed_bare_face": "each element's outermost atom lies at a depth of 0.0 Å for S and 1.6 Å for Th", "hse06_gap_eV": 1.65, "r2scan_rvv10_gap_without_spin_orbit_coupling_eV": 1.3, "spin_orbit_coupling_included": true, "bare_ionisation_energy_eV": 6.94, "bare_electron_affinity_eV": 5.29}, "film": {"formula": "TiAl3", "space_group": "I4/mmm", "lattice_lengths_A": [3.816, 3.816, 8.548], "face": "(001)", "cells_in_the_ending": 1, "outer_planes_before_relaxing": "TiAl, Al₂ at 2.1 Å", "on_the_relaxed_bare_face": "each element's outermost atom lies at a depth of 0.0 Å for Al and 0.1 Å for Ti", "note": "The lattice lengths are the unstrained crystal's, and the bare levels the strained film's.", "bare_work_function_eV": 4.33}, "fit": "5 cells of TiAl₃(001) on 2 of ThS₂(100), with [2-10] along [010], in 73.9 Å² and 144 atoms; the film is strained by +1.1% and +0.4% in the plane and −0.3% along its normal", "values": {"electron_barrier_eV": -0.24, "hole_barrier_eV": 1.89, "work_of_separation_J_per_m2": 1.7, "shortest_distance_across_A": 2.44, "interface_dipole_eV": -0.72}, "standard_errors": {"electron_barrier_eV": 0.24, "hole_barrier_eV": 0.24, "interface_dipole_eV": 0.24}, "definitions": {"electron_barrier_eV": "The substrate's conduction edge less the Fermi level.", "hole_barrier_eV": "The Fermi level less the substrate's valence edge.", "work_of_separation_J_per_m2": "The energy to part the interface into two relaxed slabs, with the film still strained.", "shortest_distance_across_A": "The shortest distance between an atom of the substrate and one of the film.", "interface_dipole_eV": "How far joining raises the film's levels against the substrate's, from where a common vacuum level puts them.", "standard_errors": "Rough allowances for tied endings, a field in a slab, charge in r²SCAN's bands or a semimetal's gap on the k-mesh. They aren't statistical, and leave out the method's own error."}, "search": ["the learned potential PET-MAD, with D3's dispersion, relaxed 32 placings of 2 pairs of endings, and has a work of separation of 1.77 J/m² for this one", "ThS₂ ends, before relaxing and in one cell of its face, in S, S at 1.2 Å, Th₂ at 2.0 Å, S at 2.8 Å", "TiAl₃ ends, before relaxing and in one cell of its face, in TiAl, Al₂ at 2.1 Å"], "other_endings": ["in the same DFT with TiAl₃ ending in Al₂, TiAl at 2.1 Å, which ranks 0.79 J/m² behind: electron barrier −0.17 eV, hole barrier 1.82 eV, dipole −0.87 eV and work of separation 0.93 J/m², with a bare work function of 4.26 eV for TiAl₃ and Al–S nearest across (its joined cell's furthest atom, of S, moved 0.50 Å; less sure, for charge in r²SCAN's own bands and a negative barrier)"], "bonding": "shortest distance across 2.44 Å (Al–S, the film's atom first); contacts within 1.17 times their covalent radii and 0.7 Å of both atoms' shortest: Al–S 5.4 per nm² at 2.44–2.62 Å, Ti–S 14.9 per nm² at 2.50–2.89 Å, Al–Th 2.7 per nm² at 3.47 Å", "structure": {"cell_A": [[8.571, 0.0, 0.0], [0.0, 8.624, 0.0], [0.0, 0.0, 50.4]], "symbols": "S S Th Th S S S S Th Th S S S S Th Th S S S S Th Th S S S S Th Th S S S S Th Th S S S S Th Th S S S S Th Th S S S S Th Th S S S S Th Th S S S S Th Th S S S S Th Th S S S S Th Th S S S S Th Th S S Al Al Ti Al Al Al Ti Al Al Al Ti Al Al Al Ti Al Al Al Ti Al Al Al Ti Al Al Al Ti Al Al Al Ti Al Al Al Ti Al Al Al Ti Al Al Al Ti Al Al Al Ti Al Al Al Ti Al Al Al Ti Al Al Al Ti Al", "substrate_atoms": 84, "positions_from_the_learned_potential_A": [[1.07, 6.88, 6.7], [3.21, 4.22, 7.22], [1.07, 3.41, 8.63], [3.21, 7.22, 8.29], [1.07, 0.68, 8.89], [1.07, 5.78, 10.07], [3.21, 2.84, 10.58], [3.21, 8.03, 11.13], [1.07, 1.03, 11.95], [3.21, 5.38, 12.12], [1.07, 3.71, 12.82], [1.07, 7.2, 13.63], [3.21, 1.43, 14.04], [3.21, 4.92, 14.85], [1.07, 3.29, 15.65], [3.21, 7.6, 15.66], [1.07, 0.6, 16.45], [1.07, 5.74, 17.26], [3.21, 2.88, 17.68], [3.21, 8.02, 18.49], [1.07, 1.02, 19.28], [3.21, 5.33, 19.29], [1.07, 3.71, 20.09], [1.07, 7.2, 20.89], [3.21, 1.43, 21.31], [3.21, 4.92, 22.12], [1.07, 3.29, 22.92], [3.21, 7.6, 22.93], [1.07, 0.6, 23.72], [1.07, 5.74, 24.53], [3.21, 2.88, 24.95], [3.21, 8.02, 25.75], [1.07, 1.09, 26.44], [3.19, 5.35, 26.43], [1.06, 3.79, 27.56], [1.09, 7.01, 28.14], [3.17, 1.42, 28.44], [2.8, 4.73, 30.77], [1.09, 2.59, 30.19], [3.23, 7.64, 29.97], [1.06, 8.55, 31.4], [3.68, 1.49, 31.4], [5.36, 6.88, 6.7], [7.5, 4.22, 7.22], [5.35, 3.41, 8.63], [7.5, 7.22, 8.29], [5.36, 0.68, 8.89], [5.35, 5.78, 10.07], [7.5, 2.84, 10.58], [7.5, 8.03, 11.13], [5.36, 1.03, 11.95], [7.5, 5.38, 12.12], [5.36, 3.71, 12.82], [5.36, 7.2, 13.63], [7.5, 1.43, 14.04], [7.5, 4.92, 14.85], [5.36, 3.29, 15.65], [7.5, 7.6, 15.66], [5.36, 0.6, 16.45], [5.36, 5.74, 17.26], [7.5, 2.88, 17.68], [7.5, 8.02, 18.49], [5.36, 1.02, 19.28], [7.5, 5.33, 19.29], [5.36, 3.71, 20.09], [5.36, 7.2, 20.89], [7.5, 1.43, 21.31], [7.5, 4.92, 22.12], [5.36, 3.29, 22.92], [7.5, 7.6, 22.93], [5.36, 0.6, 23.72], [5.36, 5.74, 24.53], [7.5, 2.88, 24.95], [7.5, 8.02, 25.75], [5.36, 1.05, 26.47], [7.52, 5.35, 26.45], [5.35, 3.8, 27.46], [5.35, 7.04, 28.11], [7.58, 1.37, 28.48], [7.75, 4.72, 30.55], [5.27, 3.5, 30.23], [7.48, 7.56, 30.04], [5.34, 6.63, 31.4], [6.78, 1.38, 31.42], [3.3, 7.66, 43.7], [0.73, 8.52, 43.7], [1.59, 6.79, 41.68], [2.45, 0.75, 41.61], [0.73, 8.52, 39.53], [3.3, 7.65, 39.54], [2.45, 0.76, 37.41], [1.59, 6.78, 37.45], [3.3, 7.65, 35.32], [0.75, 8.51, 35.37], [3.3, 3.34, 33.08], [2.49, 0.73, 33.43], [5.02, 4.21, 43.7], [2.45, 5.07, 43.7], [3.31, 3.34, 41.68], [4.16, 5.93, 41.61], [2.45, 5.07, 39.53], [5.02, 4.2, 39.54], [4.17, 5.93, 37.4], [3.3, 3.35, 37.44], [5.01, 4.24, 35.31], [2.42, 5.05, 35.28], [5.09, 8.6, 33.06], [4.1, 5.94, 33.34], [8.44, 5.93, 43.7], [5.87, 6.79, 43.7], [6.73, 5.07, 41.68], [7.59, 7.65, 41.61], [5.88, 6.79, 39.53], [8.45, 5.93, 39.54], [7.59, 7.65, 37.41], [6.73, 5.07, 37.44], [8.46, 5.88, 35.31], [5.84, 6.79, 35.32], [8.49, 1.48, 33.18], [7.62, 7.6, 33.55], [1.59, 2.48, 43.7], [7.59, 3.34, 43.7], [8.45, 1.62, 41.68], [0.73, 4.2, 41.61], [7.59, 3.34, 39.53], [1.59, 2.48, 39.54], [0.73, 4.2, 37.4], [8.44, 1.62, 37.45], [1.59, 2.48, 35.3], [7.6, 3.34, 35.29], [1.57, 6.79, 33.14], [0.69, 4.09, 33.22], [6.73, 0.76, 43.7], [4.16, 1.62, 43.7], [5.02, 8.52, 41.68], [5.87, 2.48, 41.61], [4.16, 1.62, 39.53], [6.73, 0.75, 39.54], [5.88, 2.48, 37.4], [5.02, 8.52, 37.44], [6.73, 0.78, 35.31], [4.19, 1.64, 35.31], [6.73, 5.17, 33.01], [5.92, 2.63, 33.36]], "relaxed_positions_A": [[1.07, 6.88, 6.7], [3.21, 4.22, 7.22], [1.07, 3.41, 8.63], [3.21, 7.22, 8.29], [1.07, 0.68, 8.89], [1.07, 5.78, 10.07], [3.21, 2.84, 10.58], [3.21, 8.03, 11.13], [1.07, 1.03, 11.95], [3.21, 5.38, 12.12], [1.07, 3.71, 12.82], [1.07, 7.2, 13.63], [3.21, 1.43, 14.04], [3.21, 4.92, 14.85], [1.07, 3.29, 15.65], [3.21, 7.6, 15.66], [1.07, 0.6, 16.45], [1.07, 5.74, 17.26], [3.21, 2.88, 17.68], [3.21, 8.02, 18.49], [1.07, 1.02, 19.28], [3.21, 5.33, 19.29], [1.07, 3.71, 20.09], [1.07, 7.2, 20.89], [3.21, 1.43, 21.31], [3.21, 4.92, 22.12], [1.07, 3.29, 22.92], [3.21, 7.6, 22.93], [1.07, 0.6, 23.72], [1.07, 5.74, 24.53], [3.21, 2.88, 24.95], [3.21, 8.02, 25.75], [1.08, 1.07, 26.48], [3.2, 5.35, 26.48], [1.08, 3.78, 27.58], [1.09, 6.97, 28.17], [3.11, 1.39, 28.47], [2.56, 4.88, 31.15], [1.02, 2.57, 30.23], [3.18, 7.61, 30.05], [1.01, 8.59, 31.48], [3.64, 1.56, 31.45], [5.36, 6.88, 6.7], [7.5, 4.22, 7.22], [5.35, 3.41, 8.63], [7.5, 7.22, 8.29], [5.36, 0.68, 8.89], [5.35, 5.78, 10.07], [7.5, 2.84, 10.58], [7.5, 8.03, 11.13], [5.36, 1.03, 11.95], [7.5, 5.38, 12.12], [5.36, 3.71, 12.82], [5.36, 7.2, 13.63], [7.5, 1.43, 14.04], [7.5, 4.92, 14.85], [5.36, 3.29, 15.65], [7.5, 7.6, 15.66], [5.36, 0.6, 16.45], [5.36, 5.74, 17.26], [7.5, 2.88, 17.68], [7.5, 8.02, 18.49], [5.36, 1.02, 19.28], [7.5, 5.33, 19.29], [5.36, 3.71, 20.09], [5.36, 7.2, 20.89], [7.5, 1.43, 21.31], [7.5, 4.92, 22.12], [5.36, 3.29, 22.92], [7.5, 7.6, 22.93], [5.36, 0.6, 23.72], [5.36, 5.74, 24.53], [7.5, 2.88, 24.95], [7.5, 8.02, 25.75], [5.36, 1.02, 26.57], [7.52, 5.35, 26.5], [5.36, 3.77, 27.56], [5.34, 7.07, 28.1], [7.64, 1.3, 28.46], [7.7, 4.67, 30.54], [5.13, 3.67, 30.38], [7.49, 7.52, 30.07], [5.34, 6.54, 31.4], [6.73, 1.42, 31.44], [3.3, 7.64, 43.74], [0.73, 8.51, 43.74], [1.59, 6.78, 41.72], [2.44, 0.74, 41.65], [0.73, 8.5, 39.57], [3.3, 7.64, 39.58], [2.44, 0.74, 37.45], [1.58, 6.77, 37.49], [3.3, 7.63, 35.39], [0.73, 8.48, 35.41], [3.27, 3.32, 33.19], [2.48, 0.71, 33.51], [5.01, 4.19, 43.74], [2.44, 5.06, 43.74], [3.3, 3.33, 41.72], [4.16, 5.92, 41.65], [2.44, 5.05, 39.57], [5.01, 4.19, 39.58], [4.16, 5.92, 37.44], [3.29, 3.33, 37.48], [5.01, 4.2, 35.39], [2.42, 5.04, 35.36], [5.06, 8.56, 33.07], [4.14, 5.92, 33.45], [8.44, 5.92, 43.74], [5.87, 6.78, 43.74], [6.73, 5.05, 41.72], [7.58, 7.64, 41.65], [5.87, 6.78, 39.57], [8.44, 5.92, 39.58], [7.58, 7.64, 37.45], [6.72, 5.05, 37.48], [8.45, 5.88, 35.36], [5.86, 6.78, 35.38], [8.47, 1.5, 33.23], [7.63, 7.57, 33.53], [1.58, 2.47, 43.74], [7.58, 3.33, 43.74], [8.44, 1.6, 41.72], [0.73, 4.19, 41.65], [7.58, 3.33, 39.57], [1.58, 2.47, 39.58], [0.72, 4.2, 37.46], [8.44, 1.6, 37.48], [1.57, 2.47, 35.37], [7.58, 3.33, 35.36], [1.62, 6.76, 33.14], [0.68, 4.11, 33.32], [6.73, 0.74, 43.74], [4.15, 1.61, 43.74], [5.01, 8.5, 41.72], [5.87, 2.47, 41.65], [4.16, 1.6, 39.57], [6.73, 0.74, 39.58], [5.87, 2.46, 37.45], [5.02, 8.51, 37.48], [6.73, 0.76, 35.35], [4.18, 1.62, 35.38], [6.72, 5.13, 33.04], [5.9, 2.59, 33.41]], "largest_force_eV_per_A": 0.063}, "notes_on_the_results": {"warnings": ["The Fermi level has reached r²SCAN's own conduction band, whose carriers hold it back, so the barriers are less sure. The edges are read just behind the relaxed atoms.", "A negative barrier's size isn't reliable, since the edges were corrected after the charge had settled, and the k-mesh misses the band's extremum. It means that there is little or no barrier, and that the other is about the gap.", "The joined cell has rearranged, moving an atom of S in ThS₂ by 2.7 Å, and another search could end elsewhere."]}, "run_times": ["structure search with the learned potential PET-MAD and D3 (144 atoms): 281 s on 16 vCPUs (AMD EPYC).", "r²SCAN+rVV10 potentials and edges of a bulk crystal in our DFT code (12 atoms): 7 s on 16 vCPUs (AMD EPYC).", "HSE06 band edges of a bulk crystal in our DFT code (12 atoms): 9 s on 16 vCPUs (AMD EPYC).", "r²SCAN+rVV10 relaxation of a slab in our DFT code, 5 runs (60 to 144 atoms): 36 to 669 s each on 16 vCPUs (AMD EPYC, Intel Xeon).", "r²SCAN+rVV10 single point of a slab in our DFT code, 5 runs (60 to 144 atoms): 20 to 356 s each on 16 vCPUs (AMD EPYC, Intel Xeon)."]}